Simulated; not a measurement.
{"title": "H dissolved in AuAl₂, between its sites and at its vacancies", "series": ["H in intermetallic compounds, at vacancies", "H in intermetallic compounds, between the sites", "Light impurities in AuAl₂, at Al vacancies", "Light impurities in AuAl₂, at Au vacancies", "Light impurities in AuAl₂, between the sites"], "method": "Plane-wave PAW DFT in VASP 6.6.1, in a neutral periodic cell of the ideal crystal, of fixed size, with no spin–orbit coupling. The supercells have no spin, though PBEsol tested the guest's main structures for a moment. The learned potentials PET-MAD-S 1.6 and PET-OMat-S 1.0 proposed structures and shaped the optimiser's steps, and give none of the values. r²SCAN relaxed them with quicker settings: a coarse 2×2×2 k-mesh, a smearing of 0.2 eV, a cutoff of 400 eV, and softer PAW datasets, some with fewer semicore shells. Those also gave the guest's force constants, by central differences with the host held still. Its final energies are single points at 500 eV, with the recommended or harder datasets, on a 5×5×5 mesh in the coarse mesh's density (Harris's energy), extrapolated from a smearing of 0.1 eV to none. For those each structure was given any symmetry that it had within 0.1 Å, and stretched to those datasets' lattice, which was relaxed at 800 eV. r²SCAN+rVV10, PBEsol and RPBE gave single points at those structures on the coarse mesh, stretched to each one's own lattice (for r²SCAN+rVV10 only to first order, by the pressure), and take r²SCAN's correction for the mesh and its force constants. Each relaxed its own gases and elements.", "search": "Each potential relaxed the guest from starts all over the crystal and within 2.8 Å of each vacancy, and shook the lowest forms. Forms with a neighbour of another element in the vacancy, and the guest at that neighbour's site, were also sought. r²SCAN screened the unlike low ones by single points, and relaxed the likeliest. A lower form can be missed, and the guest meets no other defect or guest. Twenty random cases were searched again, harder and from another seed but with the same potentials. They gave no lower interstitial, and one trap that was 0.04 eV lower. ", "definitions": "A solution energy is that of putting one guest atom in the crystal, in the lowest form found, and is positive where that costs energy. It's static unless it has the zero-point energies, of the guest and the gas alone. At a vacancy the guest may take the empty site or lie beside it, and the removed atom joins its own pure element (face-centred cubic Al; face-centred cubic Au), so those energies are lower in a crystal that is poor in that element, and the sites are not for one equilibrium. A binding energy is that gained when an interstitial guest meets a vacancy that is already there. A solubility is the guests per host atom in equilibrium with 1 bar of each named gas, for an ideal gas and guests that don't meet. Above about −2 it only says how far the guest's activity must fall for the solution to be dilute, and any compound that the guest forms with the host would cap it. Values at a temperature count the guest's own harmonic vibrations and its equivalent places, but not the host's vibrations, expansion, melting or changes of phase, which can be worth a decade or two. A relaxation volume is the defect's swelling of the crystal at a fixed shape: the rise in the cell's pressure times its volume, over the bulk modulus for an even scaling of the perfect crystal. A free crystal's can differ much where the crystal is anisotropic or its atoms shift under pressure, and a small one even in sign. The strain energy is roughly what the even swelling would release, and hasn't been taken off.", "known_errors": "We found no sound measurement for this sort of guest and host, so these values are unchecked. In tests, a still finer mesh moved solution and binding energies by up to 0.07 eV (6%) in eight cases, harder datasets at 600 eV by up to 0.04 eV (1%) in six, and a self-consistent density moved five solution energies by up to 0.03 eV (1%). Seventeen metals' vacancies were within 3% of a second program's. The fine mesh's own correction can be 0.6 eV (20 to 60%), so the other methods, which borrow it, aren't wholly independent. The cell's size wasn't tested. Relaxation volumes come from the coarse mesh, and were up to 12% off for five interstitials, and probably about 20% for copper's vacancy, though one doubtful test gave 50%.", "host": {"name": "AuAl₂", "structure": "fluorite", "space_group": "Fm-3m (225)", "r²SCAN lattice constants, Å": [6.005, 6.005, 6.005], "r²SCAN bulk modulus, under a uniform stretch with no relaxation, GPa": 119, "supercell": "96 sites, about 12 Å or more from their images", "formation energy, eV per atom": {"r²SCAN": -0.49, "r²SCAN+rVV10": -0.47, "PBEsol": -0.46, "RPBE": -0.42}, "r²SCAN mean Bader charges, e": {"Au": -3.61, "Al": 1.81}}, "forms": {"as an interstitial": {"solution energy, eV": {"from H₂ gas": {"static": {"r²SCAN": 1.03, "r²SCAN+rVV10": 1.0, "PBEsol": 0.93, "RPBE": 1.18}, "with zero-point energies": {"r²SCAN": 1.07, "r²SCAN+rVV10": 1.05, "PBEsol": 0.98, "RPBE": 1.23}}}, "agreement": "r²SCAN, r²SCAN+rVV10, PBEsol and RPBE put the static solution energy from H₂ gas from 0.93 to 1.18 eV, a spread of 24% of r²SCAN's value.", "log₁₀ of the solubility in this form": {"under H₂": {"100 °C": {"r²SCAN": -16.1, "r²SCAN+rVV10": -15.8, "PBEsol": -14.9, "RPBE": -18.2}, "400 °C": {"r²SCAN": -9.9, "r²SCAN+rVV10": -9.7, "PBEsol": -9.3, "RPBE": -11.1}, "800 °C": {"r²SCAN": -7.0, "r²SCAN+rVV10": -6.9, "PBEsol": -6.6, "RPBE": -7.7}}}, "r²SCAN's lowest form": {"form": "The guest lies 1.62 Å from the nearest site, which is one of Al.", "guest's nearest atoms' distances, Å": {"Au": [1.77], "Al": [1.8, 1.8]}, "guest's Bader charge, e": -0.61, "guest's Bader volume, Å³": 6.6, "quanta of the guest's vibrations, meV": [50, 155, 155], "relaxation volume, Å³": 3.8, "strain energy of the fixed cell, eV": 0.0, "atoms around the guest (x y z from it, Å)": "Au -0.97 0.00 -1.48; Al 0.70 1.66 0.14; Al 0.70 -1.66 0.14; Au 2.14 0.00 1.59; Al -2.45 1.53 0.06; Al -2.45 -1.53 0.06; Al 0.60 1.51 -2.96; Al 0.60 -1.51 -2.96; Al 0.60 1.50 3.07; Al 0.60 -1.50 3.07"}, "other low forms": [{"static energy over that form, eV": {"r²SCAN": 0.0, "r²SCAN+rVV10": 0.01, "PBEsol": 0.02, "RPBE": 0.0}, "in r²SCAN": {"form": "The guest lies 1.56 Å from the nearest site, which is one of Al.", "guest's nearest atoms' distances, Å": {"Au": [1.77], "Al": [1.78, 1.78]}, "guest's Bader charge, e": -0.63, "guest's Bader volume, Å³": 6.7, "quanta of the guest's vibrations, meV": [19, 155, 172], "relaxation volume, Å³": 4.3, "strain energy of the fixed cell, eV": 0.0, "atoms around the guest (x y z from it, Å)": "Au -1.25 -1.25 0.00; Al 0.40 0.40 -1.69; Al 0.40 0.40 1.69; Au 1.84 1.84 0.00; Al -2.73 0.30 -1.52; Al 0.30 -2.73 -1.52; Al -2.73 0.30 1.52; Al 0.30 -2.73 1.52"}}]}, "at the Al vacancy": {"lone vacancy's formation energy, eV": {"r²SCAN": 1.92, "r²SCAN+rVV10": 2.01, "PBEsol": 1.94, "RPBE": 1.5}, "solution energy, with the making of the vacancy, eV": {"from H₂ gas": {"static": {"r²SCAN": 2.23, "r²SCAN+rVV10": 2.28, "PBEsol": 2.11, "RPBE": 1.99}, "with zero-point energies": {"r²SCAN": 2.25, "r²SCAN+rVV10": 2.3, "PBEsol": 2.14, "RPBE": 2.02}}}, "binding energy, eV": {"static": {"r²SCAN": 0.72, "r²SCAN+rVV10": 0.74, "PBEsol": 0.76, "RPBE": 0.69}, "with zero-point energies": {"r²SCAN": 0.74, "r²SCAN+rVV10": 0.76, "PBEsol": 0.78, "RPBE": 0.71}}, "agreement": "r²SCAN, r²SCAN+rVV10, PBEsol and RPBE put the static binding energy from 0.69 to 0.76 eV, a spread of 10% of r²SCAN's value.", "log₁₀ of the vacancies per host atom that would trap half of the guests": {"100 °C": {"r²SCAN": -10.0, "r²SCAN+rVV10": -10.2, "PBEsol": -10.6, "RPBE": -9.6}, "400 °C": {"r²SCAN": -5.5, "r²SCAN+rVV10": -5.6, "PBEsol": -5.9, "RPBE": -5.3}, "800 °C": {"r²SCAN": -3.5, "r²SCAN+rVV10": -3.6, "PBEsol": -3.7, "RPBE": -3.3}}, "in r²SCAN": {"form": "The guest lies 1.32 Å from the nearest site, which is one of Al. Site with no atom of its own within 0.7 Å: Al (1.3 Å from the guest).", "guest's nearest atoms' distances, Å": {"Au": [1.77], "Al": [1.83]}, "guest's Bader charge, e": -0.33, "guest's Bader volume, Å³": 7.1, "quanta of the guest's vibrations, meV": [57, 112, 151], "relaxation volume, Å³": -1.1, "strain energy of the fixed cell, eV": 0.0, "atoms around the guest (x y z from it, Å)": "Au -1.24 1.24 -0.23; Al 0.28 -0.28 -1.78; Au 1.77 -1.77 -0.23; Al 0.25 2.77 1.29; Al -2.77 -0.25 1.29; Al 0.24 2.79 -1.74; Al -2.79 -0.24 -1.74; Al 0.24 -3.24 1.29; Al 3.24 -0.24 1.29"}}, "at the Au vacancy": {"lone vacancy's formation energy, eV": {"r²SCAN": 3.09, "r²SCAN+rVV10": 3.07, "PBEsol": 2.85, "RPBE": 2.63}, "solution energy, with the making of the vacancy, eV": {"from H₂ gas": {"static": {"r²SCAN": 3.2, "r²SCAN+rVV10": 3.14, "PBEsol": 2.87, "RPBE": 2.95}, "with zero-point energies": {"r²SCAN": 3.16, "r²SCAN+rVV10": 3.09, "PBEsol": 2.83, "RPBE": 2.91}}}, "binding energy, eV": {"static": {"r²SCAN": 0.91, "r²SCAN+rVV10": 0.93, "PBEsol": 0.91, "RPBE": 0.86}, "with zero-point energies": {"r²SCAN": 1.0, "r²SCAN+rVV10": 1.02, "PBEsol": 1.0, "RPBE": 0.95}}, "agreement": "r²SCAN, r²SCAN+rVV10, PBEsol and RPBE put the static binding energy from 0.86 to 0.93 eV, a spread of 8% of r²SCAN's value.", "log₁₀ of the vacancies per host atom that would trap half of the guests": {"100 °C": {"r²SCAN": -13.3, "r²SCAN+rVV10": -13.6, "PBEsol": -13.4, "RPBE": -12.6}, "400 °C": {"r²SCAN": -7.5, "r²SCAN+rVV10": -7.6, "PBEsol": -7.5, "RPBE": -7.1}, "800 °C": {"r²SCAN": -4.8, "r²SCAN+rVV10": -4.9, "PBEsol": -4.8, "RPBE": -4.6}}, "in r²SCAN": {"form": "The guest lies 1.24 Å from the nearest site, which is one of Au. Site with no atom of its own within 0.7 Å: Au (1.2 Å from the guest).", "guest's nearest atoms' distances, Å": {"Al": [1.97, 2.01, 2.1, 2.15]}, "guest's Bader charge, e": -0.95, "guest's Bader volume, Å³": 9.8, "quanta of the guest's vibrations, meV": [45, 53, 88], "relaxation volume, Å³": -9.7, "strain energy of the fixed cell, eV": 0.02, "atoms around the guest (x y z from it, Å)": "Al 1.35 -1.41 0.24; Al 1.35 1.47 0.23; Al -1.53 -1.41 0.23; Al -1.54 1.48 0.22; Al 1.34 -1.38 -2.69; Al 1.34 1.47 -2.69; Al -1.51 -1.38 -2.67; Au 2.90 0.04 1.75; Al -1.51 1.46 -2.67; Au -0.09 -2.95 1.75; Au -0.09 3.02 1.74"}}}, "run_times": ["a perfect crystal, relaxed in r²SCAN in VASP, 4 runs (1 to 3 atoms): 50 to 234 s each on 32 vCPUs (AMD EPYC, Intel Xeon).", "a perfect crystal, relaxed in PBEsol in VASP, 3 runs (1 to 3 atoms): 27 to 57 s each on 32 vCPUs (AMD EPYC).", "a perfect crystal, relaxed in RPBE in VASP, 3 runs (1 to 3 atoms): 27 to 71 s each on 32 vCPUs (AMD EPYC).", "a perfect crystal, relaxed in r²SCAN+rVV10 in VASP, 3 runs (1 to 3 atoms): 52 to 129 s each on 32 vCPUs (AMD EPYC).", "a reference gas, relaxed in r²SCAN in VASP, with its vibrations (2 atoms): 197 s on 16 vCPUs (AMD EPYC).", "a reference gas, relaxed in PBEsol in VASP, with its vibrations (2 atoms): 195 s on 16 vCPUs (AMD EPYC).", "a reference gas, relaxed in RPBE in VASP, with its vibrations (2 atoms): 90 s on 16 vCPUs (AMD EPYC).", "a reference gas, relaxed in r²SCAN+rVV10 in VASP, with its vibrations (2 atoms): 550 s on 16 vCPUs (AMD EPYC).", "single points in r²SCAN and r²SCAN+rVV10 in VASP, with Bader charges by critic2, and r²SCAN's levels on the fine mesh, 10 runs (95 to 97 atoms): 1,132 to 3,659 s each on 32 vCPUs (AMD EPYC).", "a PBEsol single point in VASP, on the coarse mesh, 10 runs (95 to 97 atoms): 218 to 357 s each on 16 vCPUs (AMD EPYC, Intel Xeon).", "a RPBE single point in VASP, on the coarse mesh, 10 runs (95 to 97 atoms): 220 to 415 s each on 16 vCPUs (AMD EPYC, Intel Xeon).", "a search for forms and paths with the learned potential PET-MAD-S 1.6, which only proposes structures (97 atoms): 603 s on 8 vCPUs (AMD EPYC).", "a search for forms and paths with the learned potential PET-OMat-S 1.0, which only proposes structures (97 atoms): 809 s on 8 vCPUs (AMD EPYC).", "the choice of the next runs, with any further paths from the learned potential PET-MAD-S 1.6, 5 runs: 2 s each on 4 vCPUs (AMD EPYC).", "a r²SCAN single point in VASP, to screen a proposed structure, 24 runs (95 to 97 atoms): 240 to 422 s each on 16 vCPUs (AMD EPYC, Intel Xeon).", "a r²SCAN relaxation in VASP, with the guest's force constants, 4 runs (96 to 97 atoms): 910 to 1,818 s each on 32 vCPUs (AMD EPYC).", "a r²SCAN search for a saddle in VASP, with the guest's force constants and a descent to its ends, 4 runs (97 atoms): 536 to 2,173 s each on 32 vCPUs (AMD EPYC).", "a r²SCAN search for a saddle in VASP, from an elastic band, with the guest's force constants and a descent to its ends (97 atoms): 1,628 s on 32 vCPUs (AMD EPYC).", "PBEsol single points in VASP, with and without spin, 4 runs (96 to 97 atoms): 529 to 792 s each on 16 vCPUs (AMD EPYC, Intel Xeon).", "a search for single sites' forms with the learned potential PET-MAD-S 1.6, which only proposes structures, 2 runs (95 atoms): 153 to 344 s each on 4 vCPUs (AMD EPYC, Intel Xeon).", "a search for single sites' forms with the learned potential PET-OMat-S 1.0, which only proposes structures, 2 runs (95 atoms): 200 to 285 s each on 4 vCPUs (AMD EPYC).", "a r²SCAN relaxation in VASP, 2 runs (95 atoms): 561 to 625 s each on 32 vCPUs (AMD EPYC).", "a search for the guest's forms at a vacancy with the learned potential PET-MAD-S 1.6, which only proposes structures, 4 runs (96 atoms): 175 to 246 s each on 8 vCPUs (AMD EPYC, Intel Xeon).", "a search for the guest's forms at a vacancy with the learned potential PET-OMat-S 1.0, which only proposes structures, 2 runs (96 atoms): 142 to 152 s each on 8 vCPUs (AMD EPYC)."]}